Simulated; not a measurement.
{"series": "Selective deposition: each precursor on a layer of OctPO₃H₂ [octylphosphonic acid] on amorphous HfO₂ with 6.7 OH per nm²", "what_changes": "the precursor", "about": "These values are gathered from the members' own records, and the series may have further members that aren't given here. A pair of members is compared in the methods that have both. The methods disagree on it if two put it in opposite orders, each by more than any stated margin, and it's otherwise too close to tell if one is within that margin. Signs are counted likewise. A percentage is null where the mean size is within the margin. Agreement between methods doesn't show that they're right.", "quantities": [{"quantity": "the whole precursor's adsorption energy on the full layer, in eV", "methods_and_checks": ["Plane-wave PAW DFT on slabs in the DFT code. Learned potentials proposed the structures, r²SCAN+rVV10 converged them, and any other method is a single point on those. Energies have no zero-point terms. Each member has the fastest of its searched reactions, by transition-state theory at 250 °C and 10 Pa, so the sort can change along the series. A product can fall back until its by-product leaves, or until a further step uses it up, which is assumed to take a second. An H atom that splits off an arriving molecule on a metal is assumed not to return. The layer is one packing in a small periodic cell, on an ideal slab, and a missing molecule repeats in every cell. A real layer has a range of gaps, and boundaries and dirt, and can spread aside to make room. A co-reactant can also change it, as by hydrolysing a silane's remaining ligands. So these numbers don't say whether a real film grows. No barrier in a layer has been checked against a measurement. Forty cases on layers were searched again, from another seed and with twice the effort. In r²SCAN+rVV10, 76 bound states moved by 0.06 eV on average (5% of the binding), and three were lower by 0.2 to 0.9 eV. 126 reactions' tops moved by 0.15 eV (13% of their mean distance from the gas's level): 12 were lower by 0.2 to 1.3 eV, and 14 higher by 0.2 to 1.0. So the fastest rate at 250 °C moved over a hundredfold on 17 of 75 faces. Both searches share their potentials and their rules for sites, and can miss the same path. These are calculated steps on ideal slabs, and no forecast of whether or where a film grows, even where the methods agree. A rule that we built on such steps called 22 of 50 published cases of selective deposition rightly (44%), where always saying “no selectivity” gets 25."], "members": [{"member": "HfCl₄ [hafnium tetrachloride]", "r²SCAN+rVV10": -0.37, "rev-vdW-DF2": -0.32, "optB88-vdW": -0.49, "HSE06-D3(BJ)": -0.42, "ωB97M-V": -0.41}]}, {"quantity": "the energy of the fastest reaction's top on the full layer, from the reactants, in eV", "methods_and_checks": ["Plane-wave PAW DFT on slabs in the DFT code. Learned potentials proposed the structures, r²SCAN+rVV10 converged them, and any other method is a single point on those. Energies have no zero-point terms. Each member has the fastest of its searched reactions, by transition-state theory at 250 °C and 10 Pa, so the sort can change along the series. A product can fall back until its by-product leaves, or until a further step uses it up, which is assumed to take a second. An H atom that splits off an arriving molecule on a metal is assumed not to return. The layer is one packing in a small periodic cell, on an ideal slab, and a missing molecule repeats in every cell. A real layer has a range of gaps, and boundaries and dirt, and can spread aside to make room. A co-reactant can also change it, as by hydrolysing a silane's remaining ligands. So these numbers don't say whether a real film grows. No barrier in a layer has been checked against a measurement. Forty cases on layers were searched again, from another seed and with twice the effort. In r²SCAN+rVV10, 76 bound states moved by 0.06 eV on average (5% of the binding), and three were lower by 0.2 to 0.9 eV. 126 reactions' tops moved by 0.15 eV (13% of their mean distance from the gas's level): 12 were lower by 0.2 to 1.3 eV, and 14 higher by 0.2 to 1.0. So the fastest rate at 250 °C moved over a hundredfold on 17 of 75 faces. Both searches share their potentials and their rules for sites, and can miss the same path. These are calculated steps on ideal slabs, and no forecast of whether or where a film grows, even where the methods agree. A rule that we built on such steps called 22 of 50 published cases of selective deposition rightly (44%), where always saying “no selectivity” gets 25."], "members": [{"member": "HfCl₄ [hafnium tetrachloride]", "note": "[C₈H₁₇O₃P]* + HfCl₄ → Cl* + [C₈H₁₇O₃P]HfCl₃*, where the inhibitor's group is in square brackets. Somewhere on its path other bonds changed too, or an inhibitor was pushed up.", "r²SCAN+rVV10": 1.33, "rev-vdW-DF2": 1.77, "optB88-vdW": 1.44, "HSE06-D3(BJ)": 1.28, "ωB97M-V": 0.86}]}, {"quantity": "the whole precursor's adsorption energy on the layer with one molecule missing, in eV", "methods_and_checks": ["Plane-wave PAW DFT on slabs in the DFT code. Learned potentials proposed the structures, r²SCAN+rVV10 converged them, and any other method is a single point on those. Energies have no zero-point terms. Each member has the fastest of its searched reactions, by transition-state theory at 250 °C and 10 Pa, so the sort can change along the series. A product can fall back until its by-product leaves, or until a further step uses it up, which is assumed to take a second. An H atom that splits off an arriving molecule on a metal is assumed not to return. The layer is one packing in a small periodic cell, on an ideal slab, and a missing molecule repeats in every cell. A real layer has a range of gaps, and boundaries and dirt, and can spread aside to make room. A co-reactant can also change it, as by hydrolysing a silane's remaining ligands. So these numbers don't say whether a real film grows. No barrier in a layer has been checked against a measurement. Forty cases on layers were searched again, from another seed and with twice the effort. In r²SCAN+rVV10, 76 bound states moved by 0.06 eV on average (5% of the binding), and three were lower by 0.2 to 0.9 eV. 126 reactions' tops moved by 0.15 eV (13% of their mean distance from the gas's level): 12 were lower by 0.2 to 1.3 eV, and 14 higher by 0.2 to 1.0. So the fastest rate at 250 °C moved over a hundredfold on 17 of 75 faces. Both searches share their potentials and their rules for sites, and can miss the same path. These are calculated steps on ideal slabs, and no forecast of whether or where a film grows, even where the methods agree. A rule that we built on such steps called 22 of 50 published cases of selective deposition rightly (44%), where always saying “no selectivity” gets 25."], "members": [{"member": "HfCl₄ [hafnium tetrachloride]", "r²SCAN+rVV10": -1.62, "rev-vdW-DF2": -1.17, "optB88-vdW": -1.49, "HSE06-D3(BJ)": -1.76, "ωB97M-V": -1.9}]}, {"quantity": "the energy of the fastest reaction's top on the layer with one molecule missing, from the reactants, in eV", "methods_and_checks": ["Plane-wave PAW DFT on slabs in the DFT code. Learned potentials proposed the structures, r²SCAN+rVV10 converged them, and any other method is a single point on those. Energies have no zero-point terms. Each member has the fastest of its searched reactions, by transition-state theory at 250 °C and 10 Pa, so the sort can change along the series. A product can fall back until its by-product leaves, or until a further step uses it up, which is assumed to take a second. An H atom that splits off an arriving molecule on a metal is assumed not to return. The layer is one packing in a small periodic cell, on an ideal slab, and a missing molecule repeats in every cell. A real layer has a range of gaps, and boundaries and dirt, and can spread aside to make room. A co-reactant can also change it, as by hydrolysing a silane's remaining ligands. So these numbers don't say whether a real film grows. No barrier in a layer has been checked against a measurement. Forty cases on layers were searched again, from another seed and with twice the effort. In r²SCAN+rVV10, 76 bound states moved by 0.06 eV on average (5% of the binding), and three were lower by 0.2 to 0.9 eV. 126 reactions' tops moved by 0.15 eV (13% of their mean distance from the gas's level): 12 were lower by 0.2 to 1.3 eV, and 14 higher by 0.2 to 1.0. So the fastest rate at 250 °C moved over a hundredfold on 17 of 75 faces. Both searches share their potentials and their rules for sites, and can miss the same path. These are calculated steps on ideal slabs, and no forecast of whether or where a film grows, even where the methods agree. A rule that we built on such steps called 22 of 50 published cases of selective deposition rightly (44%), where always saying “no selectivity” gets 25."], "members": []}]}